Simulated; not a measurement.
{"series": "Reactions with CH3OH in the gas: protolysis, by its H–CH3O, at a precursor's Cl", "what_changes": "the precursor, which may be a fragment of one or the product of its earlier exchanges, and may never have been made", "about": "These values are gathered from the members' own records, and the series may have further members that aren't given here. A pair of members is compared in the methods that have both. The methods disagree on it if two put it in opposite orders, each by more than any stated margin, and it's otherwise too close to tell if one is within that margin. Signs are counted likewise. A percentage is null where the mean size is within the margin. Agreement between methods doesn't show that they're right.", "quantities": [{"quantity": "the reaction's enthalpy at 298 K, in kJ/mol", "methods_and_checks": ["Single points in def2-TZVPD in PySCF, on ωB97X-D3(BJ) structures (or in a few cases ωB97X-V's) that the learned potential OrbMol-v2 proposed, with harmonic thermal terms. Each is one reaction of free molecules in the gas, which was listed by rule, and the pair may react faster in another way. Against measurements on small molecules, ωB97M-V missed three of our five marks. Its reaction enthalpies are off by 7 kJ/mol on average (8%) in 27 cases with no transition metal, which passed, and by 20 (24%) in 14 with one, which missed. Its 16 rates of abstraction are off threefold on average, which passed. Its 12 other rates are off twentyfold, and their changes between like cases by 106%, which missed. The worst are its only two of transition metals: Ti(NMe2)4 with NH3 is ten million times too slow, for no known reason, and Fe(CO)4 with H2, which changes spin, 20,000 times too fast. Its 20 activation energies are off by 7 kJ/mol (42%), which missed. In that order CCSD(T), which lacks that Ti case, is off by 6%, 16%, elevenfold, eightfold and 21%. Four more cases have no calculated rate. Nearly all the rates are of silanes and germanes, and none is of Mo, W, Ru, Rh or Ir, nor of an exchange between centres, a silylation, an addition to an oxo or a transfer of O."], "members": [{"member": "Al(CH3)2Cl + CH3OH → Al(CH3O)(CH3)2 + HCl", "ωB97M-V": 28.1, "PW6B95-D3(BJ)": 29.8, "PBE0-D3(BJ)": 33.5, "r²SCAN-D4": 28.7}, {"member": "Al(CH3O)2Cl + CH3OH → Al(CH3O)3 + HCl", "ωB97M-V": 25.1, "PW6B95-D3(BJ)": 26.7, "PBE0-D3(BJ)": 30.0, "r²SCAN-D4": 26.1}, {"member": "Al(CH3O)Cl2 + CH3OH → Al(CH3O)2Cl + HCl", "note": "Its own record has doubts.", "ωB97M-V": 19.6, "PW6B95-D3(BJ)": 20.9, "PBE0-D3(BJ)": 24.2, "r²SCAN-D4": 20.6}, {"member": "AlCl3 + CH3OH → Al(CH3O)Cl2 + HCl", "note": "Its own record has doubts.", "ωB97M-V": 13.9, "PW6B95-D3(BJ)": 15.5, "PBE0-D3(BJ)": 19.0, "r²SCAN-D4": 14.5}, {"member": "BCl(OCH3)2 + CH3OH → B(OCH3)3 + HCl", "ωB97M-V": -44.7, "PW6B95-D3(BJ)": -43.1, "PBE0-D3(BJ)": -39.1, "r²SCAN-D4": -42.9}, {"member": "BCl2OCH3 + CH3OH → BCl(OCH3)2 + HCl", "ωB97M-V": -55.9, "PW6B95-D3(BJ)": -54.1, "PBE0-D3(BJ)": -50.1, "r²SCAN-D4": -53.8}, {"member": "BCl3 + CH3OH → BCl2OCH3 + HCl", "ωB97M-V": -69.7, "PW6B95-D3(BJ)": -67.4, "PBE0-D3(BJ)": -63.2, "r²SCAN-D4": -66.9}, {"member": "Co(tmeda)Cl2 + CH3OH → Co(tmeda)(CH3O)Cl + HCl (tmeda is tetramethylethylenediamine, C6H16N2) (Co(tmeda)Cl2 as a quartet) (Co(tmeda)(CH3O)Cl as a quartet)", "ωB97M-V": 94.9, "PW6B95-D3(BJ)": 95.6, "PBE0-D3(BJ)": 97.2, "r²SCAN-D4": 85.8}, {"member": "CoCl2 + CH3OH → Co(CH3O)Cl + HCl (CoCl2 as a quartet) (Co(CH3O)Cl as a quartet)", "note": "Its own record has doubts.", "ωB97M-V": 60.5, "PW6B95-D3(BJ)": 59.8, "PBE0-D3(BJ)": 60.9, "r²SCAN-D4": 46.9}, {"member": "CrO2Cl2 + CH3OH → CrO2(CH3O)Cl + HCl", "ωB97M-V": -8.1, "PW6B95-D3(BJ)": -4.5, "PBE0-D3(BJ)": -5.5, "r²SCAN-D4": -13.9}, {"member": "CuCl + CH3OH → Cu(CH3O) + HCl", "note": "Its own record has doubts.", "ωB97M-V": 131.2, "PW6B95-D3(BJ)": 130.4, "PBE0-D3(BJ)": 130.6, "r²SCAN-D4": 115.1}, {"member": "GeCl(OCH3)3 + CH3OH → Ge(OCH3)4 + HCl", "ωB97M-V": 30.8, "PW6B95-D3(BJ)": 35.3, "PBE0-D3(BJ)": 37.4, "r²SCAN-D4": 32.5}, {"member": "GeCl2(OCH3)2 + CH3OH → GeCl(OCH3)3 + HCl", "ωB97M-V": 23.0, "PW6B95-D3(BJ)": 27.0, "PBE0-D3(BJ)": 29.3, "r²SCAN-D4": 24.2}, {"member": "GeCl3OCH3 + CH3OH → GeCl2(OCH3)2 + HCl", "ωB97M-V": 18.4, "PW6B95-D3(BJ)": 21.8, "PBE0-D3(BJ)": 23.6, "r²SCAN-D4": 17.7}, {"member": "GeCl4 + CH3OH → GeCl3OCH3 + HCl", "ωB97M-V": 15.5, "PW6B95-D3(BJ)": 19.3, "PBE0-D3(BJ)": 21.2, "r²SCAN-D4": 14.5}, {"member": "Hf(CH3O)2Cl2 + CH3OH → Hf(CH3O)3Cl + HCl", "ωB97M-V": 23.3, "PW6B95-D3(BJ)": 24.8, "PBE0-D3(BJ)": 27.9, "r²SCAN-D4": 25.4}, {"member": "Hf(CH3O)Cl3 + CH3OH → Hf(CH3O)2Cl2 + HCl", "ωB97M-V": 9.0, "PW6B95-D3(BJ)": 11.0, "PBE0-D3(BJ)": 14.0, "r²SCAN-D4": 11.2}, {"member": "HfCl4 + CH3OH → Hf(CH3O)Cl3 + HCl", "ωB97M-V": -7.0, "PW6B95-D3(BJ)": -4.4, "PBE0-D3(BJ)": -1.6, "r²SCAN-D4": -4.4}, {"member": "In(CH3O)2Cl + CH3OH → In(CH3O)3 + HCl", "ωB97M-V": 93.0, "PW6B95-D3(BJ)": 95.9, "PBE0-D3(BJ)": 96.9, "r²SCAN-D4": 91.7}, {"member": "In(CH3O)Cl2 + CH3OH → In(CH3O)2Cl + HCl", "ωB97M-V": 84.8, "PW6B95-D3(BJ)": 86.9, "PBE0-D3(BJ)": 87.8, "r²SCAN-D4": 81.5}, {"member": "InCl3 + CH3OH → In(CH3O)Cl2 + HCl", "ωB97M-V": 80.9, "PW6B95-D3(BJ)": 83.1, "PBE0-D3(BJ)": 84.2, "r²SCAN-D4": 77.5}, {"member": "IrCl(CO)3 + CH3OH → Ir(CH3O)(CO)3 + HCl", "ωB97M-V": 92.6, "PW6B95-D3(BJ)": 92.2, "PBE0-D3(BJ)": 92.8, "r²SCAN-D4": 80.1}, {"member": "IrCl3 + CH3OH → Ir(CH3O)Cl2 + HCl (IrCl3 as a triplet)", "note": "Its own record has doubts.", "ωB97M-V": 16.7, "PW6B95-D3(BJ)": 23.0, "PBE0-D3(BJ)": 27.1, "r²SCAN-D4": 24.2}, {"member": "Mo((CH3)3CN)2Cl2 + CH3OH → Mo((CH3)3CN)2(CH3O)Cl + HCl", "ωB97M-V": 31.7, "PW6B95-D3(BJ)": 35.8, "PBE0-D3(BJ)": 36.6, "r²SCAN-D4": 29.7}, {"member": "Mo(CH3O)2Cl2 + CH3OH → Mo(CH3O)3Cl + HCl (Mo(CH3O)2Cl2 as a triplet) (Mo(CH3O)3Cl as a triplet)", "ωB97M-V": 21.2, "PW6B95-D3(BJ)": 26.0, "PBE0-D3(BJ)": 26.7, "r²SCAN-D4": 22.4}, {"member": "Mo(CH3O)2Cl3 + CH3OH → Mo(CH3O)3Cl2 + HCl", "note": "Its own record has doubts.", "ωB97M-V": 3.8, "PW6B95-D3(BJ)": 9.2, "PBE0-D3(BJ)": 10.4, "r²SCAN-D4": 4.6}, {"member": "Mo(CH3O)3Cl2 + CH3OH → Mo(CH3O)4Cl + HCl", "ωB97M-V": 11.3, "PW6B95-D3(BJ)": 18.4, "PBE0-D3(BJ)": 19.5, "r²SCAN-D4": 12.0}, {"member": "Mo(CH3O)Cl3 + CH3OH → Mo(CH3O)2Cl2 + HCl (Mo(CH3O)Cl3 as a triplet) (Mo(CH3O)2Cl2 as a triplet)", "note": "Its own record has doubts.", "ωB97M-V": 10.0, "PW6B95-D3(BJ)": 15.8, "PBE0-D3(BJ)": 16.6, "r²SCAN-D4": 12.6}, {"member": "Mo(CH3O)Cl4 + CH3OH → Mo(CH3O)2Cl3 + HCl", "note": "Its own record has doubts.", "ωB97M-V": -28.1, "PW6B95-D3(BJ)": -22.4, "PBE0-D3(BJ)": -21.5, "r²SCAN-D4": -27.8}, {"member": "MoCl4 + CH3OH → Mo(CH3O)Cl3 + HCl (MoCl4 as a triplet) (Mo(CH3O)Cl3 as a triplet)", "ωB97M-V": 8.7, "PW6B95-D3(BJ)": 16.4, "PBE0-D3(BJ)": 17.0, "r²SCAN-D4": 13.7}, {"member": "MoCl5 + CH3OH → Mo(CH3O)Cl4 + HCl", "ωB97M-V": -48.6, "PW6B95-D3(BJ)": -37.9, "PBE0-D3(BJ)": -37.3, "r²SCAN-D4": -40.9}, {"member": "MoCp2Cl2 + CH3OH → Mo(CH3O)Cp2Cl + HCl (Cp is cyclopentadienyl, C5H5)", "ωB97M-V": 67.4, "PW6B95-D3(BJ)": 66.8, "PBE0-D3(BJ)": 68.1, "r²SCAN-D4": 52.1}, {"member": "MoO(CH3O)2Cl2 + CH3OH → MoO(CH3O)3Cl + HCl", "ωB97M-V": 15.2, "PW6B95-D3(BJ)": 20.1, "PBE0-D3(BJ)": 20.9, "r²SCAN-D4": 14.1}, {"member": "MoO(CH3O)3Cl + CH3OH → MoO(CH3O)4 + HCl", "ωB97M-V": 23.9, "PW6B95-D3(BJ)": 28.9, "PBE0-D3(BJ)": 30.5, "r²SCAN-D4": 23.3}, {"member": "MoO(CH3O)Cl3 + CH3OH → MoO(CH3O)2Cl2 + HCl", "ωB97M-V": -29.9, "PW6B95-D3(BJ)": -25.5, "PBE0-D3(BJ)": -24.9, "r²SCAN-D4": -31.9}, {"member": "MoO2(CH3O)Cl + CH3OH → MoO2(CH3O)2 + HCl", "ωB97M-V": 14.8, "PW6B95-D3(BJ)": 17.7, "PBE0-D3(BJ)": 18.7, "r²SCAN-D4": 14.5}, {"member": "MoO2Cl2 + CH3OH → MoO2(CH3O)Cl + HCl", "ωB97M-V": 2.0, "PW6B95-D3(BJ)": 5.6, "PBE0-D3(BJ)": 6.3, "r²SCAN-D4": 1.6}, {"member": "MoOCl3 + CH3OH → MoO(CH3O)Cl2 + HCl", "ωB97M-V": -4.8, "PW6B95-D3(BJ)": 1.1, "PBE0-D3(BJ)": 1.0, "r²SCAN-D4": -3.7}, {"member": "MoOCl4 + CH3OH → MoO(CH3O)Cl3 + HCl", "ωB97M-V": -42.2, "PW6B95-D3(BJ)": -33.6, "PBE0-D3(BJ)": -33.7, "r²SCAN-D4": -39.5}, {"member": "Nb(CH3)3Cl2 + CH3OH → Nb(CH3O)(CH3)3Cl + HCl", "ωB97M-V": -13.8, "PW6B95-D3(BJ)": -10.9, "PBE0-D3(BJ)": -9.2, "r²SCAN-D4": -14.7}, {"member": "Nb(CH3O)2Cl3 + CH3OH → Nb(CH3O)3Cl2 + HCl", "ωB97M-V": -11.4, "PW6B95-D3(BJ)": -2.4, "PBE0-D3(BJ)": -2.2, "r²SCAN-D4": -6.8}, {"member": "Nb(CH3O)Cl4 + CH3OH → Nb(CH3O)2Cl3 + HCl", "note": "Its own record has doubts.", "ωB97M-V": -30.8, "PW6B95-D3(BJ)": -26.1, "PBE0-D3(BJ)": -24.5, "r²SCAN-D4": -29.3}, {"member": "NbCl5 + CH3OH → Nb(CH3O)Cl4 + HCl", "ωB97M-V": -43.2, "PW6B95-D3(BJ)": -35.9, "PBE0-D3(BJ)": -34.5, "r²SCAN-D4": -38.7}, {"member": "Ni(CH3O)Cl + CH3OH → Ni(CH3O)2 + HCl (Ni(CH3O)Cl as a triplet) (Ni(CH3O)2 as a triplet)", "note": "Its own record has doubts.", "ωB97M-V": 73.0, "PW6B95-D3(BJ)": 72.6, "PBE0-D3(BJ)": 73.1, "r²SCAN-D4": 66.4}, {"member": "Ni(tmeda)Cl2 + CH3OH → Ni(tmeda)(CH3O)Cl + HCl (tmeda is tetramethylethylenediamine, C6H16N2) (Ni(tmeda)Cl2 as a triplet) (Ni(tmeda)(CH3O)Cl as a triplet)", "ωB97M-V": 101.9, "PW6B95-D3(BJ)": 103.4, "PBE0-D3(BJ)": 105.3, "r²SCAN-D4": 95.9}, {"member": "NiCl2 + CH3OH → Ni(CH3O)Cl + HCl (NiCl2 as a triplet) (Ni(CH3O)Cl as a triplet)", "note": "Its own record has doubts.", "ωB97M-V": 56.5, "PW6B95-D3(BJ)": 52.3, "PBE0-D3(BJ)": 53.9, "r²SCAN-D4": 45.5}, {"member": "Pt(CH3O)Cl(CO)2 + CH3OH → Pt(CH3O)2(CO)2 + HCl", "note": "Its own record has doubts.", "ωB97M-V": 83.4, "PW6B95-D3(BJ)": 81.8, "PBE0-D3(BJ)": 81.6, "r²SCAN-D4": 66.8}, {"member": "PtCl2(CO)2 + CH3OH → Pt(CH3O)Cl(CO)2 + HCl", "note": "Its own record has doubts.", "ωB97M-V": 74.9, "PW6B95-D3(BJ)": 74.3, "PBE0-D3(BJ)": 75.9, "r²SCAN-D4": 64.2}, {"member": "ReCl5 + CH3OH → Re(CH3O)Cl4 + HCl (ReCl5 as a triplet) (Re(CH3O)Cl4 as a triplet)", "note": "Its own record has doubts.", "ωB97M-V": -30.5, "PW6B95-D3(BJ)": -22.9, "PBE0-D3(BJ)": -22.0, "r²SCAN-D4": -29.4}, {"member": "Rh(CH3O)2Cl + CH3OH → Rh(CH3O)3 + HCl", "ωB97M-V": 60.4, "PW6B95-D3(BJ)": 59.1, "PBE0-D3(BJ)": 56.4, "r²SCAN-D4": 42.4}, {"member": "Rh(CH3O)Cl2 + CH3OH → Rh(CH3O)2Cl + HCl", "ωB97M-V": 27.1, "PW6B95-D3(BJ)": 30.0, "PBE0-D3(BJ)": 29.4, "r²SCAN-D4": 19.2}, {"member": "RhCl(CO)2 + CH3OH → Rh(CH3O)(CO)2 + HCl", "note": "Its own record has doubts.", "ωB97M-V": 57.3, "PW6B95-D3(BJ)": 57.4, "PBE0-D3(BJ)": 58.2, "r²SCAN-D4": 46.8}, {"member": "RhCl(PF3)2 + CH3OH → Rh(CH3O)(PF3)2 + HCl", "ωB97M-V": 63.0, "PW6B95-D3(BJ)": 62.9, "PBE0-D3(BJ)": 62.5, "r²SCAN-D4": 51.9}, {"member": "RhCl3 + CH3OH → Rh(CH3O)Cl2 + HCl", "note": "Its own record has doubts.", "ωB97M-V": 16.9, "PW6B95-D3(BJ)": 17.0, "PBE0-D3(BJ)": 14.0, "r²SCAN-D4": -0.3}, {"member": "RuCl2(CO)3 + CH3OH → Ru(CH3O)Cl(CO)3 + HCl", "note": "Its own record has doubts.", "ωB97M-V": 56.9, "PW6B95-D3(BJ)": 55.3, "PBE0-D3(BJ)": 56.1, "r²SCAN-D4": 41.3}, {"member": "RuCl4 + CH3OH → Ru(CH3O)Cl3 + HCl", "note": "Its own record has doubts.", "ωB97M-V": 17.3, "PW6B95-D3(BJ)": 25.1, "PBE0-D3(BJ)": 23.3, "r²SCAN-D4": 16.4}, {"member": "Sc(CH3O)2Cl + CH3OH → Sc(CH3O)3 + HCl", "ωB97M-V": 44.7, "PW6B95-D3(BJ)": 44.9, "PBE0-D3(BJ)": 47.6, "r²SCAN-D4": 45.2}, {"member": "Sc(CH3O)Cl2 + CH3OH → Sc(CH3O)2Cl + HCl", "note": "Its own record has doubts.", "ωB97M-V": 28.4, "PW6B95-D3(BJ)": 29.2, "PBE0-D3(BJ)": 31.7, "r²SCAN-D4": 29.2}, {"member": "ScCl3 + CH3OH → Sc(CH3O)Cl2 + HCl", "note": "Its own record has doubts.", "ωB97M-V": 9.0, "PW6B95-D3(BJ)": 10.8, "PBE0-D3(BJ)": 13.1, "r²SCAN-D4": 10.8}, {"member": "ScCp2Cl + CH3OH → Sc(CH3O)Cp2 + HCl (Cp is cyclopentadienyl, C5H5)", "ωB97M-V": 52.1, "PW6B95-D3(BJ)": 53.3, "PBE0-D3(BJ)": 56.0, "r²SCAN-D4": 47.8}, {"member": "SiCl(CH3)3 + CH3OH → Si(CH3)3(OCH3) + HCl", "ωB97M-V": 5.0, "PW6B95-D3(BJ)": 7.8, "PBE0-D3(BJ)": 11.9, "r²SCAN-D4": 6.1}, {"member": "SiCl2(OCH3)2 + CH3OH → SiCl(OCH3)3 + HCl", "note": "Its own record has doubts.", "ωB97M-V": -23.2, "PW6B95-D3(BJ)": -20.5, "PBE0-D3(BJ)": -16.5, "r²SCAN-D4": -21.7}, {"member": "SiCl3OCH3 + CH3OH → SiCl2(OCH3)2 + HCl", "ωB97M-V": -28.0, "PW6B95-D3(BJ)": -25.3, "PBE0-D3(BJ)": -21.7, "r²SCAN-D4": -27.3}, {"member": "SiCl4 + CH3OH → SiCl3OCH3 + HCl", "ωB97M-V": -30.8, "PW6B95-D3(BJ)": -27.7, "PBE0-D3(BJ)": -23.9, "r²SCAN-D4": -29.9}, {"member": "SiH2Cl2 + CH3OH → SiH2ClOCH3 + HCl", "note": "Its own record has doubts.", "ωB97M-V": -16.3, "PW6B95-D3(BJ)": -13.6, "PBE0-D3(BJ)": -9.7, "r²SCAN-D4": -15.0}, {"member": "SiH2ClOCH3 + CH3OH → SiH2(OCH3)2 + HCl", "note": "Its own record has doubts.", "ωB97M-V": -8.8, "PW6B95-D3(BJ)": -5.9, "PBE0-D3(BJ)": -2.2, "r²SCAN-D4": -7.0}, {"member": "SiHCl(OCH3)2 + CH3OH → SiH(OCH3)3 + HCl", "ωB97M-V": -9.3, "PW6B95-D3(BJ)": -6.4, "PBE0-D3(BJ)": -2.9, "r²SCAN-D4": -8.0}, {"member": "SiHCl2OCH3 + CH3OH → SiHCl(OCH3)2 + HCl", "note": "Its own record has doubts.", "ωB97M-V": -17.8, "PW6B95-D3(BJ)": -15.2, "PBE0-D3(BJ)": -11.2, "r²SCAN-D4": -16.6}, {"member": "SiHCl3 + CH3OH → SiHCl2OCH3 + HCl", "ωB97M-V": -27.5, "PW6B95-D3(BJ)": -24.7, "PBE0-D3(BJ)": -20.7, "r²SCAN-D4": -26.2}, {"member": "Sn(CH3O)2Cl2 + CH3OH → Sn(CH3O)3Cl + HCl", "ωB97M-V": 57.8, "PW6B95-D3(BJ)": 61.4, "PBE0-D3(BJ)": 63.0, "r²SCAN-D4": 58.0}, {"member": "Sn(CH3O)3Cl + CH3OH → Sn(CH3O)4 + HCl", "ωB97M-V": 64.5, "PW6B95-D3(BJ)": 68.1, "PBE0-D3(BJ)": 70.1, "r²SCAN-D4": 65.3}, {"member": "Sn(CH3O)Cl + CH3OH → Sn(CH3O)2 + HCl", "ωB97M-V": 66.7, "PW6B95-D3(BJ)": 71.5, "PBE0-D3(BJ)": 72.3, "r²SCAN-D4": 65.4}, {"member": "Sn(CH3O)Cl3 + CH3OH → Sn(CH3O)2Cl2 + HCl", "ωB97M-V": 53.5, "PW6B95-D3(BJ)": 56.7, "PBE0-D3(BJ)": 57.7, "r²SCAN-D4": 51.9}, {"member": "SnCl2 + CH3OH → Sn(CH3O)Cl + HCl", "ωB97M-V": 48.9, "PW6B95-D3(BJ)": 52.9, "PBE0-D3(BJ)": 54.5, "r²SCAN-D4": 47.8}, {"member": "SnCl4 + CH3OH → Sn(CH3O)Cl3 + HCl", "ωB97M-V": 50.2, "PW6B95-D3(BJ)": 53.6, "PBE0-D3(BJ)": 54.7, "r²SCAN-D4": 47.9}, {"member": "Ta(CH3)3Cl2 + CH3OH → Ta(CH3O)(CH3)3Cl + HCl", "ωB97M-V": -16.3, "PW6B95-D3(BJ)": -14.0, "PBE0-D3(BJ)": -11.3, "r²SCAN-D4": -16.2}, {"member": "Ta(CH3O)(CH3)3Cl + CH3OH → Ta(CH3O)2(CH3)3 + HCl", "ωB97M-V": 4.3, "PW6B95-D3(BJ)": 5.2, "PBE0-D3(BJ)": 7.9, "r²SCAN-D4": 2.3}, {"member": "Ta(CH3O)2Cl3 + CH3OH → Ta(CH3O)3Cl2 + HCl", "note": "Its own record has doubts.", "ωB97M-V": -12.1, "PW6B95-D3(BJ)": -4.1, "PBE0-D3(BJ)": -1.3, "r²SCAN-D4": -3.8}, {"member": "Ta(CH3O)3Cl2 + CH3OH → Ta(CH3O)4Cl + HCl", "note": "Its own record has doubts.", "ωB97M-V": 6.3, "PW6B95-D3(BJ)": 9.2, "PBE0-D3(BJ)": 10.5, "r²SCAN-D4": 4.5}, {"member": "Ta(CH3O)Cl4 + CH3OH → Ta(CH3O)2Cl3 + HCl", "note": "Its own record has doubts.", "ωB97M-V": -28.1, "PW6B95-D3(BJ)": -24.6, "PBE0-D3(BJ)": -22.2, "r²SCAN-D4": -27.1}, {"member": "TaCl5 + CH3OH → Ta(CH3O)Cl4 + HCl", "note": "Its own record has doubts.", "ωB97M-V": -38.7, "PW6B95-D3(BJ)": -33.3, "PBE0-D3(BJ)": -31.3, "r²SCAN-D4": -35.9}, {"member": "Ti(CH3)Cl3 + CH3OH → Ti(CH3O)(CH3)Cl2 + HCl", "ωB97M-V": -10.1, "PW6B95-D3(BJ)": -7.1, "PBE0-D3(BJ)": -5.8, "r²SCAN-D4": -8.1}, {"member": "Ti(CH3O)2Cl2 + CH3OH → Ti(CH3O)3Cl + HCl", "ωB97M-V": 12.9, "PW6B95-D3(BJ)": 17.0, "PBE0-D3(BJ)": 17.6, "r²SCAN-D4": 14.6}, {"member": "Ti(CH3O)3Cl + CH3OH → Ti(CH3O)4 + HCl", "ωB97M-V": 31.7, "PW6B95-D3(BJ)": 34.2, "PBE0-D3(BJ)": 35.5, "r²SCAN-D4": 33.1}, {"member": "Ti(CH3O)Cl3 + CH3OH → Ti(CH3O)2Cl2 + HCl", "ωB97M-V": -2.8, "PW6B95-D3(BJ)": 2.4, "PBE0-D3(BJ)": 2.8, "r²SCAN-D4": 0.0}, {"member": "Ti(N(CH3)2)2Cl2 + CH3OH → Ti(N(CH3)2)2(CH3O)Cl + HCl", "ωB97M-V": 16.0, "PW6B95-D3(BJ)": 19.4, "PBE0-D3(BJ)": 20.6, "r²SCAN-D4": 16.7}, {"member": "TiCl4 + CH3OH → Ti(CH3O)Cl3 + HCl", "ωB97M-V": -22.2, "PW6B95-D3(BJ)": -17.9, "PBE0-D3(BJ)": -16.5, "r²SCAN-D4": -17.6}, {"member": "TiCpCl3 + CH3OH → Ti(CH3O)CpCl2 + HCl (Cp is cyclopentadienyl, C5H5)", "ωB97M-V": -1.2, "PW6B95-D3(BJ)": 3.1, "PBE0-D3(BJ)": 4.2, "r²SCAN-D4": -1.9}, {"member": "VCl4 + CH3OH → V(CH3O)Cl3 + HCl", "ωB97M-V": -25.9, "PW6B95-D3(BJ)": -18.2, "PBE0-D3(BJ)": -18.5, "r²SCAN-D4": -21.4}, {"member": "VOCl3 + CH3OH → VO(CH3O)Cl2 + HCl", "ωB97M-V": -25.1, "PW6B95-D3(BJ)": -20.1, "PBE0-D3(BJ)": -20.3, "r²SCAN-D4": -25.5}, {"member": "W(CH3O)2Cl3 + CH3OH → W(CH3O)3Cl2 + HCl", "note": "Its own record has doubts.", "ωB97M-V": 5.1, "PW6B95-D3(BJ)": 10.0, "PBE0-D3(BJ)": 12.0, "r²SCAN-D4": 6.4}, {"member": "W(CH3O)3Cl2 + CH3OH → W(CH3O)4Cl + HCl", "note": "Its own record has doubts.", "ωB97M-V": 15.0, "PW6B95-D3(BJ)": 21.8, "PBE0-D3(BJ)": 22.8, "r²SCAN-D4": 16.0}, {"member": "W(CH3O)Cl4 + CH3OH → W(CH3O)2Cl3 + HCl", "note": "Its own record has doubts.", "ωB97M-V": -28.2, "PW6B95-D3(BJ)": -23.6, "PBE0-D3(BJ)": -21.4, "r²SCAN-D4": -27.3}, {"member": "W(CH3O)Cl5 + CH3OH → W(CH3O)2Cl4 + HCl", "note": "Its own record has doubts.", "ωB97M-V": -63.9, "PW6B95-D3(BJ)": -55.8, "PBE0-D3(BJ)": -54.5, "r²SCAN-D4": -60.4}, {"member": "WCl5 + CH3OH → W(CH3O)Cl4 + HCl", "note": "Its own record has doubts.", "ωB97M-V": -49.3, "PW6B95-D3(BJ)": -40.0, "PBE0-D3(BJ)": -38.5, "r²SCAN-D4": -42.3}, {"member": "WCl6 + CH3OH → W(CH3O)Cl5 + HCl", "note": "Its own record has doubts.", "ωB97M-V": -68.1, "PW6B95-D3(BJ)": -56.0, "PBE0-D3(BJ)": -54.9, "r²SCAN-D4": -59.7}, {"member": "WO(CH3O)2Cl2 + CH3OH → WO(CH3O)3Cl + HCl", "note": "Its own record has doubts.", "ωB97M-V": 6.6, "PW6B95-D3(BJ)": 10.2, "PBE0-D3(BJ)": 13.6, "r²SCAN-D4": 9.7}, {"member": "WO(CH3O)3Cl + CH3OH → WO(CH3O)4 + HCl", "ωB97M-V": 17.3, "PW6B95-D3(BJ)": 25.0, "PBE0-D3(BJ)": 26.6, "r²SCAN-D4": 20.7}, {"member": "WO(CH3O)Cl3 + CH3OH → WO(CH3O)2Cl2 + HCl", "note": "Its own record has doubts.", "ωB97M-V": -29.2, "PW6B95-D3(BJ)": -25.2, "PBE0-D3(BJ)": -23.7, "r²SCAN-D4": -29.8}, {"member": "WO2(CH3O)Cl + CH3OH → WO2(CH3O)2 + HCl", "ωB97M-V": 8.5, "PW6B95-D3(BJ)": 11.7, "PBE0-D3(BJ)": 13.5, "r²SCAN-D4": 10.4}, {"member": "WO2Cl2 + CH3OH → WO2(CH3O)Cl + HCl", "ωB97M-V": -3.5, "PW6B95-D3(BJ)": -0.2, "PBE0-D3(BJ)": 1.6, "r²SCAN-D4": -2.1}, {"member": "WOCl4 + CH3OH → WO(CH3O)Cl3 + HCl", "ωB97M-V": -37.7, "PW6B95-D3(BJ)": -30.8, "PBE0-D3(BJ)": -30.1, "r²SCAN-D4": -35.9}, {"member": "YCl3 + CH3OH → Y(CH3O)Cl2 + HCl", "note": "Its own record has doubts.", "ωB97M-V": 28.7, "PW6B95-D3(BJ)": 30.0, "PBE0-D3(BJ)": 32.5, "r²SCAN-D4": 29.6}, {"member": "ZnCl2 + CH3OH → Zn(CH3O)Cl + HCl", "ωB97M-V": 94.3, "PW6B95-D3(BJ)": 95.6, "PBE0-D3(BJ)": 96.4, "r²SCAN-D4": 89.9}, {"member": "Zr(CH3O)2Cl2 + CH3OH → Zr(CH3O)3Cl + HCl", "ωB97M-V": 22.1, "PW6B95-D3(BJ)": 24.2, "PBE0-D3(BJ)": 27.1, "r²SCAN-D4": 25.0}, {"member": "Zr(CH3O)3Cl + CH3OH → Zr(CH3O)4 + HCl", "ωB97M-V": 36.0, "PW6B95-D3(BJ)": 37.4, "PBE0-D3(BJ)": 40.4, "r²SCAN-D4": 38.5}, {"member": "Zr(CH3O)Cl3 + CH3OH → Zr(CH3O)2Cl2 + HCl", "ωB97M-V": 7.0, "PW6B95-D3(BJ)": 9.9, "PBE0-D3(BJ)": 12.5, "r²SCAN-D4": 10.3}, {"member": "ZrCl4 + CH3OH → Zr(CH3O)Cl3 + HCl", "ωB97M-V": -9.4, "PW6B95-D3(BJ)": -5.6, "PBE0-D3(BJ)": -3.1, "r²SCAN-D4": -5.3}], "agreement": {"margin": 4.0, "all methods": {"on_each_member's_sign": {"agree": 94, "disagree": 0, "too_close_to_tell": 14}, "on_each_pair's_order": {"agree": 5225, "disagree": 27, "too_close_to_tell": 526}}, "PW6B95-D3(BJ) against ωB97M-V": {"on_each_member's_sign": {"agree": 101, "disagree": 0, "too_close_to_tell": 7}, "on_each_pair's_order": {"agree": 5337, "disagree": 0, "too_close_to_tell": 441}, "mean_difference": 3.44, "mean_absolute_difference_as_percent_of_the_mean_size": 10.8, "mean_absolute_difference_in_changes_between_members_as_percent_of_their_mean_size": 6.6}, "PBE0-D3(BJ) against ωB97M-V": {"on_each_member's_sign": {"agree": 96, "disagree": 0, "too_close_to_tell": 12}, "on_each_pair's_order": {"agree": 5335, "disagree": 1, "too_close_to_tell": 442}, "mean_difference": 5.08, "mean_absolute_difference_as_percent_of_the_mean_size": 15.7, "mean_absolute_difference_in_changes_between_members_as_percent_of_their_mean_size": 6.8}, "r²SCAN-D4 against ωB97M-V": {"on_each_member's_sign": {"agree": 99, "disagree": 0, "too_close_to_tell": 9}, "on_each_pair's_order": {"agree": 5280, "disagree": 25, "too_close_to_tell": 473}, "mean_difference": -0.819, "mean_absolute_difference_as_percent_of_the_mean_size": 10.8, "mean_absolute_difference_in_changes_between_members_as_percent_of_their_mean_size": 11.9}}}, {"quantity": "the enthalpy of the fastest path's highest saddle over the free reactants at 298 K, in kJ/mol", "methods_and_checks": ["Single points in def2-TZVPD in PySCF, on ωB97X-D3(BJ) structures (or in a few cases ωB97X-V's) that the learned potential OrbMol-v2 proposed, with harmonic thermal terms. Each is one reaction of free molecules in the gas, which was listed by rule, and the pair may react faster in another way. Against measurements on small molecules, ωB97M-V missed three of our five marks. Its reaction enthalpies are off by 7 kJ/mol on average (8%) in 27 cases with no transition metal, which passed, and by 20 (24%) in 14 with one, which missed. Its 16 rates of abstraction are off threefold on average, which passed. Its 12 other rates are off twentyfold, and their changes between like cases by 106%, which missed. The worst are its only two of transition metals: Ti(NMe2)4 with NH3 is ten million times too slow, for no known reason, and Fe(CO)4 with H2, which changes spin, 20,000 times too fast. Its 20 activation energies are off by 7 kJ/mol (42%), which missed. In that order CCSD(T), which lacks that Ti case, is off by 6%, 16%, elevenfold, eightfold and 21%. Four more cases have no calculated rate. Nearly all the rates are of silanes and germanes, and none is of Mo, W, Ru, Rh or Ir, nor of an exchange between centres, a silylation, an addition to an oxo or a transfer of O."], "members": [{"member": "BCl(OCH3)2 + CH3OH → B(OCH3)3 + HCl", "ωB97M-V": 20.7, "PW6B95-D3(BJ)": 26.6, "PBE0-D3(BJ)": 21.1, "r²SCAN-D4": 14.5}, {"member": "BCl2OCH3 + CH3OH → BCl(OCH3)2 + HCl", "ωB97M-V": 18.6, "PW6B95-D3(BJ)": 24.3, "PBE0-D3(BJ)": 16.2, "r²SCAN-D4": 9.0}, {"member": "BCl3 + CH3OH → BCl2OCH3 + HCl", "ωB97M-V": 19.1, "PW6B95-D3(BJ)": 23.7, "PBE0-D3(BJ)": 14.2, "r²SCAN-D4": 7.7}, {"member": "CrO2Cl2 + CH3OH → CrO2(CH3O)Cl + HCl", "ωB97M-V": 58.3, "PW6B95-D3(BJ)": 61.0, "PBE0-D3(BJ)": 52.4, "r²SCAN-D4": 40.5}, {"member": "GeCl(OCH3)3 + CH3OH → Ge(OCH3)4 + HCl", "ωB97M-V": 47.4, "PBE0-D3(BJ)": 47.6, "r²SCAN-D4": 38.7}, {"member": "GeCl2(OCH3)2 + CH3OH → GeCl(OCH3)3 + HCl", "ωB97M-V": 50.9, "PW6B95-D3(BJ)": 55.1, "PBE0-D3(BJ)": 50.1, "r²SCAN-D4": 40.6}, {"member": "GeCl3OCH3 + CH3OH → GeCl2(OCH3)2 + HCl", "ωB97M-V": 55.9, "PW6B95-D3(BJ)": 59.7, "PBE0-D3(BJ)": 54.0, "r²SCAN-D4": 44.9}, {"member": "GeCl4 + CH3OH → GeCl3OCH3 + HCl", "ωB97M-V": 66.3, "PW6B95-D3(BJ)": 70.6, "PBE0-D3(BJ)": 62.7, "r²SCAN-D4": 54.3}, {"member": "Hf(CH3O)2Cl2 + CH3OH → Hf(CH3O)3Cl + HCl", "ωB97M-V": 8.6, "PW6B95-D3(BJ)": 12.2, "PBE0-D3(BJ)": 9.8, "r²SCAN-D4": 3.2}, {"member": "Hf(CH3O)Cl3 + CH3OH → Hf(CH3O)2Cl2 + HCl", "ωB97M-V": 4.0, "PW6B95-D3(BJ)": 8.2, "PBE0-D3(BJ)": 4.3, "r²SCAN-D4": -2.7}, {"member": "HfCl4 + CH3OH → Hf(CH3O)Cl3 + HCl", "ωB97M-V": -3.7, "PW6B95-D3(BJ)": 0.8, "PBE0-D3(BJ)": -4.2, "r²SCAN-D4": -11.0}, {"member": "Mo((CH3)3CN)2Cl2 + CH3OH → Mo((CH3)3CN)2(CH3O)Cl + HCl", "ωB97M-V": 29.8, "PW6B95-D3(BJ)": 33.6, "PBE0-D3(BJ)": 26.1, "r²SCAN-D4": 18.7}, {"member": "Mo(CH3O)2Cl3 + CH3OH → Mo(CH3O)3Cl2 + HCl", "note": "Its own record has doubts.", "ωB97M-V": -16.4, "PW6B95-D3(BJ)": -11.1, "PBE0-D3(BJ)": -14.9, "r²SCAN-D4": -25.5}, {"member": "Mo(CH3O)Cl3 + CH3OH → Mo(CH3O)2Cl2 + HCl (Mo(CH3O)Cl3 as a triplet) (Mo(CH3O)2Cl2 as a triplet)", "note": "Its own record has doubts.", "ωB97M-V": -18.3, "PW6B95-D3(BJ)": -10.5, "PBE0-D3(BJ)": -18.2, "r²SCAN-D4": -26.3}, {"member": "Mo(CH3O)Cl4 + CH3OH → Mo(CH3O)2Cl3 + HCl", "note": "Its own record has doubts.", "ωB97M-V": -15.8, "PW6B95-D3(BJ)": -11.1, "PBE0-D3(BJ)": -16.9, "r²SCAN-D4": -29.2}, {"member": "MoCl4 + CH3OH → Mo(CH3O)Cl3 + HCl (MoCl4 as a triplet) (Mo(CH3O)Cl3 as a triplet)", "ωB97M-V": -4.2, "PW6B95-D3(BJ)": 4.1, "PBE0-D3(BJ)": -4.2, "r²SCAN-D4": -9.5}, {"member": "MoCl5 + CH3OH → Mo(CH3O)Cl4 + HCl", "ωB97M-V": -1.7, "PW6B95-D3(BJ)": 2.0, "PBE0-D3(BJ)": -4.2, "r²SCAN-D4": -15.7}, {"member": "MoCp2Cl2 + CH3OH → Mo(CH3O)Cp2Cl + HCl (Cp is cyclopentadienyl, C5H5)", "ωB97M-V": 91.3, "PW6B95-D3(BJ)": 89.3, "PBE0-D3(BJ)": 93.8, "r²SCAN-D4": 85.3}, {"member": "MoO(CH3O)2Cl2 + CH3OH → MoO(CH3O)3Cl + HCl", "ωB97M-V": -4.1, "PW6B95-D3(BJ)": 1.2, "PBE0-D3(BJ)": -5.3, "r²SCAN-D4": -14.5}, {"member": "MoO(CH3O)3Cl + CH3OH → MoO(CH3O)4 + HCl", "ωB97M-V": 0.3, "PW6B95-D3(BJ)": 3.9, "PBE0-D3(BJ)": -0.2, "r²SCAN-D4": -9.4}, {"member": "MoO(CH3O)Cl3 + CH3OH → MoO(CH3O)2Cl2 + HCl", "ωB97M-V": -4.3, "PW6B95-D3(BJ)": 0.3, "PBE0-D3(BJ)": -4.8, "r²SCAN-D4": -14.8}, {"member": "MoO2(CH3O)Cl + CH3OH → MoO2(CH3O)2 + HCl", "ωB97M-V": 22.6, "PW6B95-D3(BJ)": 27.0, "PBE0-D3(BJ)": 19.6, "r²SCAN-D4": 10.4}, {"member": "MoO2Cl2 + CH3OH → MoO2(CH3O)Cl + HCl", "ωB97M-V": 26.7, "PW6B95-D3(BJ)": 31.1, "PBE0-D3(BJ)": 23.4, "r²SCAN-D4": 15.1}, {"member": "MoOCl4 + CH3OH → MoO(CH3O)Cl3 + HCl", "ωB97M-V": 1.6, "PW6B95-D3(BJ)": 6.4, "PBE0-D3(BJ)": -0.3, "r²SCAN-D4": -11.0}, {"member": "Nb(CH3)3Cl2 + CH3OH → Nb(CH3O)(CH3)3Cl + HCl", "ωB97M-V": 16.5, "PW6B95-D3(BJ)": 19.6, "PBE0-D3(BJ)": 14.1, "r²SCAN-D4": 5.0}, {"member": "Nb(CH3O)2Cl3 + CH3OH → Nb(CH3O)3Cl2 + HCl", "ωB97M-V": -7.1, "PW6B95-D3(BJ)": 0.9, "PBE0-D3(BJ)": -2.3, "r²SCAN-D4": -12.7}, {"member": "Nb(CH3O)Cl4 + CH3OH → Nb(CH3O)2Cl3 + HCl", "note": "Its own record has doubts.", "ωB97M-V": -11.4, "PW6B95-D3(BJ)": -4.8, "PBE0-D3(BJ)": -9.5, "r²SCAN-D4": -19.4}, {"member": "NbCl5 + CH3OH → Nb(CH3O)Cl4 + HCl", "ωB97M-V": -7.3, "PW6B95-D3(BJ)": -1.5, "PBE0-D3(BJ)": -7.0, "r²SCAN-D4": -16.3}, {"member": "Pt(CH3O)Cl(CO)2 + CH3OH → Pt(CH3O)2(CO)2 + HCl", "note": "Its own record has doubts."}, {"member": "PtCl2(CO)2 + CH3OH → Pt(CH3O)Cl(CO)2 + HCl", "note": "Its own record has doubts.", "ωB97M-V": 87.4, "PW6B95-D3(BJ)": 96.3, "PBE0-D3(BJ)": 98.8, "r²SCAN-D4": 98.1}, {"member": "ReCl5 + CH3OH → Re(CH3O)Cl4 + HCl (ReCl5 as a triplet) (Re(CH3O)Cl4 as a triplet)", "note": "Its own record has doubts.", "ωB97M-V": -2.8, "PW6B95-D3(BJ)": 2.7, "PBE0-D3(BJ)": -4.0, "r²SCAN-D4": -20.9}, {"member": "Rh(CH3O)2Cl + CH3OH → Rh(CH3O)3 + HCl", "ωB97M-V": 42.4, "PW6B95-D3(BJ)": 49.2, "PBE0-D3(BJ)": 47.7, "r²SCAN-D4": 34.4}, {"member": "RuCl2(CO)3 + CH3OH → Ru(CH3O)Cl(CO)3 + HCl", "note": "Its own record has doubts.", "ωB97M-V": 16.5, "PW6B95-D3(BJ)": 26.4, "PBE0-D3(BJ)": 28.8, "r²SCAN-D4": 14.0}, {"member": "RuCl4 + CH3OH → Ru(CH3O)Cl3 + HCl", "note": "Its own record has doubts.", "ωB97M-V": 13.2, "PW6B95-D3(BJ)": 20.7, "PBE0-D3(BJ)": 12.6, "r²SCAN-D4": 5.2}, {"member": "SiCl(CH3)3 + CH3OH → Si(CH3)3(OCH3) + HCl", "ωB97M-V": 89.9, "PW6B95-D3(BJ)": 93.3, "PBE0-D3(BJ)": 92.4, "r²SCAN-D4": 88.2}, {"member": "SiCl2(OCH3)2 + CH3OH → SiCl(OCH3)3 + HCl", "note": "Its own record has doubts.", "ωB97M-V": 55.6, "PW6B95-D3(BJ)": 56.5, "PBE0-D3(BJ)": 58.6, "r²SCAN-D4": 54.9}, {"member": "SiCl3OCH3 + CH3OH → SiCl2(OCH3)2 + HCl", "ωB97M-V": 55.4, "PW6B95-D3(BJ)": 57.1, "PBE0-D3(BJ)": 55.4, "r²SCAN-D4": 50.8}, {"member": "SiCl4 + CH3OH → SiCl3OCH3 + HCl", "ωB97M-V": 64.7, "PW6B95-D3(BJ)": 66.8, "PBE0-D3(BJ)": 62.1, "r²SCAN-D4": 57.7}, {"member": "SiH2Cl2 + CH3OH → SiH2ClOCH3 + HCl", "note": "Its own record has doubts.", "ωB97M-V": 34.7, "PW6B95-D3(BJ)": 36.8, "PBE0-D3(BJ)": 31.4, "r²SCAN-D4": 27.6}, {"member": "SiH2ClOCH3 + CH3OH → SiH2(OCH3)2 + HCl", "note": "Its own record has doubts.", "ωB97M-V": 41.6, "PW6B95-D3(BJ)": 44.2, "PBE0-D3(BJ)": 40.5, "r²SCAN-D4": 37.6}, {"member": "SiHCl(OCH3)2 + CH3OH → SiH(OCH3)3 + HCl", "ωB97M-V": 44.4, "PW6B95-D3(BJ)": 46.4, "PBE0-D3(BJ)": 45.5, "r²SCAN-D4": 41.1}, {"member": "SiHCl2OCH3 + CH3OH → SiHCl(OCH3)2 + HCl", "note": "Its own record has doubts.", "ωB97M-V": 43.4, "PW6B95-D3(BJ)": 45.6, "PBE0-D3(BJ)": 43.5, "r²SCAN-D4": 39.7}, {"member": "SiHCl3 + CH3OH → SiHCl2OCH3 + HCl", "ωB97M-V": 46.3, "PW6B95-D3(BJ)": 48.9, "PBE0-D3(BJ)": 43.8, "r²SCAN-D4": 39.9}, {"member": "Sn(CH3O)2Cl2 + CH3OH → Sn(CH3O)3Cl + HCl", "ωB97M-V": 39.2, "PW6B95-D3(BJ)": 43.0, "PBE0-D3(BJ)": 36.9, "r²SCAN-D4": 26.0}, {"member": "Sn(CH3O)3Cl + CH3OH → Sn(CH3O)4 + HCl", "ωB97M-V": 38.1, "PW6B95-D3(BJ)": 41.9, "PBE0-D3(BJ)": 35.9, "r²SCAN-D4": 25.5}, {"member": "Sn(CH3O)Cl3 + CH3OH → Sn(CH3O)2Cl2 + HCl", "ωB97M-V": 39.8, "PW6B95-D3(BJ)": 43.4, "PBE0-D3(BJ)": 36.2, "r²SCAN-D4": 25.3}, {"member": "SnCl4 + CH3OH → Sn(CH3O)Cl3 + HCl", "ωB97M-V": 46.8, "PW6B95-D3(BJ)": 50.5, "PBE0-D3(BJ)": 42.3, "r²SCAN-D4": 31.9}, {"member": "Ta(CH3)3Cl2 + CH3OH → Ta(CH3O)(CH3)3Cl + HCl", "ωB97M-V": 17.0, "PW6B95-D3(BJ)": 20.4, "PBE0-D3(BJ)": 15.9, "r²SCAN-D4": 7.0}, {"member": "Ta(CH3O)(CH3)3Cl + CH3OH → Ta(CH3O)2(CH3)3 + HCl", "ωB97M-V": 13.4, "PW6B95-D3(BJ)": 16.6, "PBE0-D3(BJ)": 11.3, "r²SCAN-D4": 1.8}, {"member": "Ta(CH3O)2Cl3 + CH3OH → Ta(CH3O)3Cl2 + HCl", "note": "Its own record has doubts.", "ωB97M-V": -12.0, "PW6B95-D3(BJ)": -2.4, "PBE0-D3(BJ)": -6.4, "r²SCAN-D4": -14.4}, {"member": "Ta(CH3O)3Cl2 + CH3OH → Ta(CH3O)4Cl + HCl", "note": "Its own record has doubts.", "ωB97M-V": -7.9, "PW6B95-D3(BJ)": -2.2, "PBE0-D3(BJ)": -6.0, "r²SCAN-D4": -17.0}, {"member": "Ta(CH3O)Cl4 + CH3OH → Ta(CH3O)2Cl3 + HCl", "note": "Its own record has doubts.", "ωB97M-V": -15.8, "PW6B95-D3(BJ)": -9.2, "PBE0-D3(BJ)": -13.0, "r²SCAN-D4": -22.2}, {"member": "TaCl5 + CH3OH → Ta(CH3O)Cl4 + HCl", "note": "Its own record has doubts.", "ωB97M-V": -13.9, "PW6B95-D3(BJ)": -7.9, "PBE0-D3(BJ)": -12.7, "r²SCAN-D4": -21.4}, {"member": "Ti(CH3)Cl3 + CH3OH → Ti(CH3O)(CH3)Cl2 + HCl", "ωB97M-V": 16.5, "PW6B95-D3(BJ)": 18.4, "PBE0-D3(BJ)": 11.7, "r²SCAN-D4": 5.6}, {"member": "Ti(CH3O)2Cl2 + CH3OH → Ti(CH3O)3Cl + HCl", "ωB97M-V": 8.2, "PW6B95-D3(BJ)": 12.2, "PBE0-D3(BJ)": 3.9, "r²SCAN-D4": -3.2}, {"member": "Ti(CH3O)3Cl + CH3OH → Ti(CH3O)4 + HCl", "ωB97M-V": 7.5, "PW6B95-D3(BJ)": 11.9, "PBE0-D3(BJ)": 2.7, "r²SCAN-D4": -3.9}, {"member": "Ti(CH3O)Cl3 + CH3OH → Ti(CH3O)2Cl2 + HCl", "ωB97M-V": 17.1, "PW6B95-D3(BJ)": 20.0, "PBE0-D3(BJ)": 12.9, "r²SCAN-D4": 5.2}, {"member": "Ti(N(CH3)2)2Cl2 + CH3OH → Ti(N(CH3)2)2(CH3O)Cl + HCl", "ωB97M-V": 14.1, "PW6B95-D3(BJ)": 16.6, "PBE0-D3(BJ)": 8.7, "r²SCAN-D4": 1.9}, {"member": "TiCl4 + CH3OH → Ti(CH3O)Cl3 + HCl", "ωB97M-V": 19.3, "PW6B95-D3(BJ)": 21.1, "PBE0-D3(BJ)": 13.8, "r²SCAN-D4": 7.6}, {"member": "TiCpCl3 + CH3OH → Ti(CH3O)CpCl2 + HCl (Cp is cyclopentadienyl, C5H5)", "ωB97M-V": 30.1, "PW6B95-D3(BJ)": 33.9, "PBE0-D3(BJ)": 28.1, "r²SCAN-D4": 20.9}, {"member": "VCl4 + CH3OH → V(CH3O)Cl3 + HCl", "ωB97M-V": 15.7, "PW6B95-D3(BJ)": 17.2, "PBE0-D3(BJ)": 10.0, "r²SCAN-D4": 2.8}, {"member": "VOCl3 + CH3OH → VO(CH3O)Cl2 + HCl", "ωB97M-V": 35.3, "PW6B95-D3(BJ)": 37.4, "PBE0-D3(BJ)": 29.5, "r²SCAN-D4": 19.1}, {"member": "W(CH3O)Cl4 + CH3OH → W(CH3O)2Cl3 + HCl", "note": "Its own record has doubts.", "ωB97M-V": -23.2, "PW6B95-D3(BJ)": -17.9, "PBE0-D3(BJ)": -23.0, "r²SCAN-D4": -33.3}, {"member": "W(CH3O)Cl5 + CH3OH → W(CH3O)2Cl4 + HCl", "note": "Its own record has doubts.", "ωB97M-V": 55.5, "PW6B95-D3(BJ)": 62.4, "PBE0-D3(BJ)": 60.3, "r²SCAN-D4": 53.3}, {"member": "WCl5 + CH3OH → W(CH3O)Cl4 + HCl", "note": "Its own record has doubts.", "ωB97M-V": -13.7, "PW6B95-D3(BJ)": -7.9, "PBE0-D3(BJ)": -13.7, "r²SCAN-D4": -23.1}, {"member": "WCl6 + CH3OH → W(CH3O)Cl5 + HCl", "note": "Its own record has doubts.", "ωB97M-V": 59.5, "PW6B95-D3(BJ)": 68.5, "PBE0-D3(BJ)": 65.5, "r²SCAN-D4": 57.4}, {"member": "WO(CH3O)2Cl2 + CH3OH → WO(CH3O)3Cl + HCl", "note": "Its own record has doubts.", "ωB97M-V": -11.3, "PW6B95-D3(BJ)": -6.1, "PBE0-D3(BJ)": -10.8, "r²SCAN-D4": -19.8}, {"member": "WO(CH3O)3Cl + CH3OH → WO(CH3O)4 + HCl", "ωB97M-V": -4.2, "PW6B95-D3(BJ)": 0.9, "PBE0-D3(BJ)": -3.2, "r²SCAN-D4": -14.0}, {"member": "WO(CH3O)Cl3 + CH3OH → WO(CH3O)2Cl2 + HCl", "note": "Its own record has doubts.", "ωB97M-V": -12.8, "PW6B95-D3(BJ)": -7.6, "PBE0-D3(BJ)": -12.3, "r²SCAN-D4": -21.2}, {"member": "WO2(CH3O)Cl + CH3OH → WO2(CH3O)2 + HCl", "ωB97M-V": 17.6, "PW6B95-D3(BJ)": 21.9, "PBE0-D3(BJ)": 15.0, "r²SCAN-D4": 5.8}, {"member": "WO2Cl2 + CH3OH → WO2(CH3O)Cl + HCl", "ωB97M-V": 18.3, "PW6B95-D3(BJ)": 22.2, "PBE0-D3(BJ)": 15.2, "r²SCAN-D4": 7.3}, {"member": "WOCl4 + CH3OH → WO(CH3O)Cl3 + HCl", "ωB97M-V": -7.3, "PW6B95-D3(BJ)": -1.5, "PBE0-D3(BJ)": -7.7, "r²SCAN-D4": -17.1}, {"member": "Zr(CH3O)2Cl2 + CH3OH → Zr(CH3O)3Cl + HCl", "ωB97M-V": 8.3, "PW6B95-D3(BJ)": 12.2, "PBE0-D3(BJ)": 8.1, "r²SCAN-D4": 1.4}, {"member": "Zr(CH3O)Cl3 + CH3OH → Zr(CH3O)2Cl2 + HCl", "ωB97M-V": 4.0, "PW6B95-D3(BJ)": 8.7, "PBE0-D3(BJ)": 3.7, "r²SCAN-D4": -3.2}, {"member": "ZrCl4 + CH3OH → Zr(CH3O)Cl3 + HCl", "ωB97M-V": -1.8, "PW6B95-D3(BJ)": 3.2, "PBE0-D3(BJ)": -2.6, "r²SCAN-D4": -9.0}]}]}